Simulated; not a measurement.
{"formula": "Fr2CrS2", "space_group": "Ibam", "property": "orbital make-up of the electronic states", "method": {"name": "r²SCAN+rVV10, with Löwdin's projections of the states", "program": "our DFT code", "known_error": "In our tests on 61 crystals, our DFT code and VASP agreed within 0.05 eV on a centre and 1 point on a share nine times in ten, but another choice of orbitals often changes a share by 10 to 60% of itself, and typically moves a centre by 0.1 eV, or by 0.3 for an early metal's d and 0.7 for a metal's p."}, "notes": ["Our DFT code projects the states on free atoms' orbitals, made orthogonal by Löwdin's method, and our own script averages over energy, so counts and shares are approximate.", "A shell's centre is the mean energy of the middle 80% of its filled states, over all its element's atoms, and its marks are the means around their 10% and 90% points. Its count includes its share of the bonds, so a formally empty shell has one too.", "Energies are from the valence-band top, and states are counted down to −17 eV. A shell may have gaps between its marks, so its centre is a mean and needn't be a level. Weight in a distant band can pull a mark far out, and the centre too.", "The shares of the highest filled and the lowest empty state are means over any states that are degenerate with them. Those within 0.3 eV can differ, since a flatter band nearby can outweigh that state.", "The rest of the states lies in shells that aren't named, such as most elements' outer s, or in no orbital, as between the atoms. Most metals' empty p shells aren't projected on, so their neighbours' counts and shares take in part of that weight.", "The values leave out spin–orbit coupling.", "The remaining notes are on the crystal's structure and ground state.", "Nearly all the compounds of Fr from which the hull is built are copies of like elements' compounds, so a missing competing phase is likelier than usual.", "Without a U, the gap in r²SCAN+rVV10 of a compound with moments on an open d shell can be several times too narrow.", "r²SCAN+rVV10 can choose the wrong magnetic order, or give one to a crystal that really has none."], "structure": {"cell": {"a": 7.196, "b": 14.343, "c": 6.464}, "sites": [["Fr", "8j", 0.1586, 0.3505, 0], ["Cr", "4a", 0, 0, 0.25], ["S", "8j", 0.144, 0.1009, 0]], "relaxed_in": "r²SCAN+rVV10", "starting_structure": "a guess, made by putting other elements into another crystal's structure, with its cell estimated from like compounds, by learned potentials and a fit to DFT's volumes"}, "values": {"filled_shells": {"Cr 3d": {"electrons_per_atom": 4.8, "centre_eV": -1.59, "lower_mark_eV": -4.1, "upper_mark_eV": -0.2}, "S 3p": {"electrons_per_atom": 5.1, "centre_eV": -2.91, "lower_mark_eV": -4.1, "upper_mark_eV": -1.3}}, "shares_within_0.3_eV_of_the_valence_band_top_percent": {"Cr 3d": 62, "S 3p": 31, "the rest": 7}, "shares_within_0.3_eV_of_the_conduction_band_bottom_percent": {"Cr 3d": 59, "S 3p": 25, "the rest": 16}, "shares_of_the_highest_filled_state_percent": {"Cr 3d": 57, "S 3p": 37, "the rest": 7}, "shares_of_the_lowest_empty_state_percent": {"Cr 3d": 62, "S 3p": 20, "the rest": 18}}, "ground_state": {"method": "r²SCAN+rVV10", "program": "our DFT code", "energy_above_hull_meV_per_atom": 6, "magnetic_order": "antiferromagnetic"}, "run_times": {"this_property": ["Our DFT code, r²SCAN+rVV10 single point with density of states (10 atoms, 5×5×5 k-mesh, 10×10×10 k-mesh for the density of states, spin-polarised): 82 s on 16 vCPUs (AMD EPYC)."]}}